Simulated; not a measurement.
{"title": "A molecule breaks one of a surface atom's bonds (the etchant: H₂O; the proton's relay: none; the surface: Si(111), with one Br on each top Si atom; the site: 1; the bond: to *Si (a back bond); the atom's end groups: Br₂; the atom's bonds to the solid: 2; the earlier steps: 1 × Br₂)", "sort": "a molecule breaks one of a surface atom's bonds", "series": [{"series": "A molecule breaks one of a surface atom's bonds (the proton's relay: none; the surface: Si(111), with one Br on each top Si atom; the site: 1; the bond: to *Si (a back bond); the atom's end groups: Br₂; the atom's bonds to the solid: 2; the earlier steps: 1 × Br₂)", "what_changes": "the etchant", "here": "H₂O"}, {"series": "A molecule breaks one of a surface atom's bonds (the etchant: H₂O; the proton's relay: none; the atom's end groups: Br₂; the atom's bonds to the solid: 2; the earlier steps: 1 × Br₂; the kind of bond: one to the solid)", "what_changes": "the surface and its site", "here": "Si(111), with one Br on each top Si atom; site 1; (*Si)₂SiBr₂; bond to *Si (a back bond)"}, {"series": "A molecule breaks one of a surface atom's bonds (the etchant: H₂O; the proton's relay: none; the surface: Si(111), with one Br on each top Si atom; the site: 1; the atom's end groups at first: Br; the kind of bond: one to the solid; the earlier steps' gas: Br₂)", "what_changes": "the number of earlier steps on that atom", "here": "1, (*Si)₂SiBr₂, bond to *Si (a back bond)"}, {"series": "A molecule breaks one of a surface atom's bonds (the etchant: H₂O; the proton's relay: none; the surface: Si(111), with one X on each top Si atom; the site: 1; the bond: to *Si (a back bond); the atom's end groups: X₂; the atom's bonds to the solid: 2; the earlier steps: 1 × X₂)", "what_changes": "the halogen X", "here": "Br"}], "method": "The structures were to be converged with r²SCAN+rVV10 on a slab, in VASP 6.6.1, after any search for them with a learned potential.", "no_result": "The step wasn't searched, since the product of the earlier step (*Si)₃SiBr + Br₂(g) → (*Si)₂SiBr₂ + *SiBr rearranged as it relaxed. ", "run_times": ["r²SCAN+rVV10 relaxation in VASP, with the learned potential PET-MAD choosing the steps (72 atoms): 594 s on 16 vCPUs (AMD EPYC).", "r²SCAN+rVV10 single point in VASP, after a rough start in RPBE, 5 runs (72 to 74 atoms): 288 to 1,949 s each on 32 vCPUs (AMD EPYC, Intel Xeon).", "search for the lowest product with the learned potential PET-MAD and D3(BJ), 2 runs (74 atoms): 148 to 214 s each on 16 vCPUs (AMD EPYC).", "r²SCAN+rVV10 relaxation in VASP, with the learned potential PET-MAD choosing the steps, 4 runs (72 to 74 atoms): 372 to 972 s each on 32 vCPUs (AMD EPYC).", "r²SCAN+rVV10 relaxation of a molecule in VASP, with the learned potential PET-MAD choosing the steps (2 atoms): 223 s on 8 vCPUs (AMD EPYC).", "r²SCAN+rVV10 single point of a molecule in VASP, after a rough start in RPBE (2 atoms): 199 s on 8 vCPUs (AMD EPYC)."]}